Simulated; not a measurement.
{"formula": "VS2", "space_group": "P6_3/mmc", "property": "magnetic ground state among collinear orders", "method": {"name": "r²SCAN+rVV10", "program": "dft", "known_error": "On insulators without a U in our tests, it told rightly whether a magnet has a net moment or is an antiferromagnet in 124 of 135, missed measured ordered moments by 0.4 μB on average, and gave an order to 9 of 22 that really have none. Its competing phases and elements may have used any of our builds. Put on one zero, their energies agreed within 0.13 meV per atom in nine of ten, but about one magnetic run in fifty ended in another state."}, "notes": ["The moments are spins alone, and a site's is that within a sphere whose radius is about 0.4 of its atom's shortest bond."], "caution": "Some of these results are doubtful; see the notes after them.", "structure": {"cell": {"a": 3.177, "c": 12.077}, "sites": [["V", "2b", 0, 0, 0.25], ["S", "4f", "1/3", "2/3", 0.1275]], "relaxed_in": "r²SCAN+rVV10", "starting_structure": "a guess, made by putting other elements into a known structure and scaling its cell"}, "values": {"magnetic_order": "antiferromagnetic", "kind_of_order_is_decided_in_this_method": true, "net_moment_μB_per_formula_unit": 0.0, "site_moments_μB": {"V": [0.91, -0.91], "S": [0.06, -0.06]}, "list_of_orders": [{"order": "the ground state's order (spins opposed in none of the V–V pairs at 3.18 Å and all at 6.03 Å)", "energy_meV_per_magnetic_atom": -2.0}, {"order": "spins opposed in none of the V–V pairs at 3.18 Å and half at 6.03 Å", "energy_meV_per_magnetic_atom": -1.0}, {"order": "parallel spins", "energy_meV_per_magnetic_atom": 0}, {"order": "spins opposed in 1/3 of the V–V pairs at 3.18 Å and none at 6.03 Å (0.3 to 0.9 μB on V)", "energy_meV_per_magnetic_atom": 37}]}, "ground_state": {"method": "r²SCAN+rVV10", "program": "dft", "energy_above_hull_meV_per_atom": 14}, "notes_on_the_results": {"notes": ["By their coarse meshes of k-points, the list's energies can be several meV off.", "Spins are parallel out to 5.50 Å, and opposed in all of the V–V pairs at 6.04 Å and in none at 6.35 Å. The spins form alternating (001) layers, 6.0 Å apart.", "This is the lowest state found from ten collinear starts. The list's distances and energies, per V, are from rougher runs with fewer k-points, on the structure relaxed from parallel spins. With the two compared states relaxed and with the full k-points, this state lies 2.0 meV per V below parallel spins. The list leaves out further states, from +94 up.", "Calculated moments can open a gap as narrow as this crystal's in one that is really a metal, as r²SCAN's do in TaSe₂, though a real gap may also be wider."]}}